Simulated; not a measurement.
{"reaction": "AlCl3 + (CH3)3CNH2 → Al((CH3)3CNH)Cl2 + HCl", "what": "Protolysis in the gas: the (CH3)3CNH of (CH3)3CNH2 takes the place of Cl on Al, and that leaves with its H.", "about": "One reaction of two uncharged molecules in the gas. The first is a precursor for atomic layer or chemical vapour deposition, a fragment of one or the product of its earlier exchanges, and the other a co-reactant, etchant, by-product or radical that it may meet. Such reactions run where doses overlap, and are only analogues of those on a surface. The reaction was listed by rule, so the same pair may react faster in another way, and its molecules may never have been made. Each is taken as a monomer, though some, such as BH3 and many of Al's, dimerise. Formulas show which atoms are joined, and no multiple bonds.", "method": {"program": "PySCF 2.15.1, in Gaussian basis sets with density fitting. Elements beyond Kr have scalar-relativistic core potentials, and lighter ones no relativity.", "search": "The learned potential OrbMol-v2 searched each molecule's shapes, conformers and spins. It sought the path from random guesses with the bonds half made, and by drawing the free molecules together, and followed each saddle down on both sides. Isomers of one complex are taken to interconvert freely.", "structures": "The lowest few forms of each molecule and the lowest path's saddles were relaxed in ωB97X-D3(BJ), in def2-TZVP with def2-SVP on C and H. So were that path's intermediates, and the reactants' complex and the deepest one where the potential binds them by over 34 kJ/mol, in one whole spin. That functional also gave the harmonic vibrations (by finite differences), the dipoles, the Mayer bond orders and the Hirshfeld charges, whose free atoms are spherical, spin-restricted Hartree–Fock ones.", "energies": "Single points on those structures in def2-TZVPD, with no counterpoise correction. ωB97M-V is the main method, and each molecule has the spin that is lowest in it. Open shells are unrestricted, and so is a singlet saddle, pair's complex or molecule with a partly filled d shell, where ωB97X-D3(BJ) finds that lower. Those states were tested for stability only in that functional, from which the others start. The d⁰ molecules of Cr, Ru and Os were tested too, unless a doubt says otherwise, but are taken as open shells only where all four functionals prefer that by 8 kJ/mol or more, since exact exchange favours it. Other singlet molecules are restricted and untested. r²SCAN has no exact exchange, and usually puts barriers too low. Spin–orbit coupling is left out, but for the levels of free O, OH and halogen atoms, which are from separate first-order PBE0 runs in our DFT code.", "CCSD(T)": "On restricted Hartree–Fock orbitals with a frozen core, in def2-TZVPP, plus MP2's change on going to def2-QZVPP. It isn't extrapolated to a complete basis. Transition metals' outer s and p shells, and the d shells of Ga to Br and In to I, are correlated in these valence bases with no counterpoise correction, which overbinds their saddles and complexes (by up to 26 kJ/mol, or 39%, in a few tests in MP2).", "thermal_terms": "Ideal gases at 1 bar, of rigid rotors with unscaled harmonic vibrations, each in one conformer. The entropy of modes under about 100 cm⁻¹ is damped by Grimme's formula. All the methods share these terms.", "rates": "Transition-state theory from the free reactants over each saddle, with Eckart's tunnelling. That is in series with their meeting, as hard spheres 5 Å across, and with the products' parting, by detailed balance with such a meeting (or for a single product, with its falling apart at kT/h). They're forward rates, in the limit of high pressure, with any complex in a steady state. An error of 10 kJ/mol changes one eightfold at 300 °C. The shared entropies' error can be tenfold too, and isn't in the spread."}, "known_errors": ["Against measurements on small molecules, ωB97M-V missed three of our five marks. Its reaction enthalpies are off by 7 kJ/mol on average (8%) in 27 cases with no transition metal, which passed, and by 20 (24%) in 14 with one, which missed. Its 16 rates of abstraction are off threefold on average, which passed. Its 12 other rates are off twentyfold, and their changes between like cases by 106%, which missed. The worst are its only two of transition metals: Ti(NMe2)4 with NH3 is ten million times too slow, for no known reason, and Fe(CO)4 with H2, which changes spin, 20,000 times too fast. Its 20 activation energies are off by 7 kJ/mol (42%), which missed. In that order CCSD(T), which lacks that Ti case, is off by 6%, 16%, elevenfold, eightfold and 21%. Four more cases have no calculated rate. Nearly all the rates are of silanes and germanes, and none is of Mo, W, Ru, Rh or Ir, nor of an exchange between centres, a silylation, an addition to an oxo or a transfer of O.", "In 47 random cases with a rate, most of them small, a separate search from other random starts gave one over ten times higher in 1 (2%), by 300,000 times, and over ten times lower in 2.", "DFT refines only the potential's lowest saddle for a stage, unless that fails. "], "molecules": {"AlCl3": {"spin": "singlet", "reacting_bonds": ["Al–Cl 2.07 Å, order 1.27"], "charges_e": ["Al +0.54"], "dipole_D": 0.0, "symmetry_number": 6}, "(CH3)3CNH2": {"spin": "singlet", "reacting_bonds": ["H–N 1.02 Å, order 0.99"], "dipole_D": 1.29, "symmetry_number": 1}, "Al((CH3)3CNH)Cl2": {"spin": "singlet", "reacting_bonds": ["Al–N 1.75 Å, order 1.30"], "charges_e": ["Al +0.54"], "dipole_D": 2.88, "symmetry_number": 1}, "HCl": {"spin": "singlet", "reacting_bonds": ["H–Cl 1.28 Å, order 0.99"], "dipole_D": 1.26, "symmetry_number": 1}}, "reaction_enthalpy_at_298_K_kJ_mol": {"ωB97M-V": 51.9, "PW6B95-D3(BJ)": 52.9, "PBE0-D3(BJ)": 53.8, "r²SCAN-D4": 54.4, "CCSD(T)": 51.8, "range": "2.6 kJ/mol, 5% of their mean size", "signs": "agree"}, "of_which_zero_point_kJ_mol": -11.6, "reaction_entropy_at_298_K_J_mol_K": -20.5, "ωB97M-V_reaction_free_energy_at_1_bar_kJ_mol": {"100 °C": 60.2, "200 °C": 63.0, "300 °C": 65.9, "400 °C": 68.7}, "paths": [{"whole_spin": "singlet", "tries": 72, "path": "The lowest found. A lower one may exist.", "stages": [{"no_barrier": "On the potential the free products can fall together into the reactants' complex with no barrier. ωB97X-D3(BJ) single points at 23 places on that approach, from +2 to -260 kJ/mol over those molecules in their lowest spins, show none over 4 kJ/mol, though one between two of them wouldn't show, and that functional and basis tend to bind more than ωB97M-V does."}], "lowest_complexes_found": [{"what": "the reactants' complex", "enthalpy_over_the_free_reactants_at_298_K_kJ_mol": {"ωB97M-V": -173.5, "PW6B95-D3(BJ)": -172.6, "PBE0-D3(BJ)": -176.9, "r²SCAN-D4": -173.2, "range": "4.3 kJ/mol, 2% of their mean size", "signs": "agree"}, "entropy_at_298_K_J_mol_K": -166.6, "parting": ["Al–Cl 2.12 Å, order 1.13", "H–N 1.02 Å, order 0.94"], "forming": ["Al–N 1.99 Å, order 0.64", "H–Cl 2.87 Å, order 0.00"], "charge_on_the_first_reactants_atoms_e": -0.35}]}], "rates": {"no_saddle": "The methods enter only by the reaction's free energy, so their agreement says nothing of the rate's error.", "°C": [100, 200, 300, 400], "log10_rate_constant_cm3_per_molecule_and_s": {"ωB97M-V": [-17.8, -16.3, -15.3, -14.6], "PW6B95-D3(BJ)": [-18.0, -16.4, -15.4, -14.7], "PBE0-D3(BJ)": [-18.1, -16.5, -15.5, -14.7], "r²SCAN-D4": [-18.2, -16.6, -15.5, -14.8], "CCSD(T)": [-17.8, -16.3, -15.3, -14.6], "range": [0.4, 0.3, 0.2, 0.2]}, "ωB97M-V_log10_chance_per_collision": [-8.3, -6.9, -5.9, -5.2], "ωB97M-V_limited_at_300_°C_by": "the products' parting, so this is only a ceiling, and the need to line up can make the real rate far lower"}, "doubts": ["Some of these results are doubtful; see the notes after them."], "notes_on_the_results": {"doubts": ["At 100 °C and 1 bar a complex's free energy in ωB97M-V is 110 kJ/mol under both the free reactants' and the products'. So once collisions have cooled it the pair can be held there, and the products may come far more slowly than this rate, which counts only free reactants."]}, "run_times": ["search over shapes, conformers and spins, with the learned potential OrbMol-v2, 4 runs (2 to 18 atoms): 10 to 67 s each on 4 vCPUs (AMD EPYC).", "ωB97X-D3(BJ) relaxations and vibrations, and single points in four functionals, in PySCF, 3 runs (2 to 16 atoms): 8 to 340 s each on 4 vCPUs (AMD EPYC).", "ωB97X-D3(BJ) relaxations and vibrations, and single points in four functionals, in PySCF (18 atoms): 1,473 s on 8 vCPUs (Intel Xeon).", "search for a reaction's path, with the learned potential OrbMol-v2 (20 atoms): 710 s on 16 vCPUs (AMD EPYC).", "ωB97X-D3(BJ) single points along a path, in PySCF (20 atoms): 572 s on 8 vCPUs (AMD EPYC).", "ωB97X-D3(BJ) relaxation of a complex, its vibrations, and single points in four functionals, in PySCF (20 atoms): 1,857 s on 8 vCPUs (AMD EPYC).", "CCSD(T) in a triple-zeta basis, and MP2 in that and a quadruple-zeta one, in PySCF, 2 runs (2 to 4 atoms): 4 to 81 s each on 4 vCPUs (AMD EPYC).", "CCSD(T) in a triple-zeta basis, and MP2 in that and a quadruple-zeta one, in PySCF (16 atoms): 439 s on 16 vCPUs (AMD EPYC).", "CCSD(T) in a triple-zeta basis, and MP2 in that and a quadruple-zeta one, in PySCF (18 atoms): 1,913 s on 32 vCPUs (Intel Xeon)."]}